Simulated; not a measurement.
{"formula": "Sr3ThTe7", "space_group": "Imm2", "property": "plasma frequency and Fermi velocity", "method": {"name": "r²SCAN+rVV10", "program": "The DFT code and BoltzTraP2 26.3.1", "known_error": "In our tests on 28 metals, its plasma frequencies missed the measured ones by 13% in the median and were mostly too high, most of all in the magnets Fe and FeSn, at 1.7 and 2.6 times the measured."}, "notes": ["The sums over the Fermi surface are at 300 K, without spin–orbit coupling. The plasma frequency is Drude's, unscreened. All electrons are taken to have one mean free path λ, which isn't calculated. Correlations that make electrons heavier are left out."], "caution": "Some of these results are doubtful; see the notes after them.", "values": {"plasma_frequency_eV": 1.87, "rms_fermi_velocity_1e5_m_per_s": 3.8, "resistivity_times_mean_free_path_1e-16_ohm_m2": 75.1, "lowest_plasma_frequency_eV": 0.39, "highest_plasma_frequency_eV": 3.07, "resistivity_times_mean_free_path_along_best_axis_1e-16_ohm_m2": 35.6, "resistivity_times_mean_free_path_along_worst_axis_1e-16_ohm_m2": 730}, "structure": {"cell": {"a": 6.108, "b": 12.793, "c": 9.945}, "sites": [["Sr", "2a", 0, 0, 0], ["Sr", "4d", 0, 0.2661, 0.2873], ["Th", "2b", 0, 0.5, 0.9072], ["Te", "2a", 0, 0, 0.3333], ["Te", "4c", 0.2563, 0, 0.6993], ["Te", "4d", 0, 0.2576, 0.9467], ["Te", "4d", 0, 0.393, 0.6042]], "relaxed_in": "r²SCAN+rVV10", "starting_structure": "a guess, made by putting other elements into a structure that a learned potential had relaxed, and scaling its cell"}, "ground_state": {"method": "r²SCAN+rVV10", "program": "dft", "energy_above_hull_meV_per_atom": 77, "magnetic_order": "none"}, "notes_on_the_results": {"notes": ["The plasma frequency is 3.07 eV along a, 0.97 along b and 0.39 along c, with a root mean square of 1.87. On their own k-mesh, these sums have 0.33 states per eV and atom at the Fermi level.", "The resistivity times λ is 35.6 × 10⁻¹⁶ Ω m² along a, 95.7 along b and 730 along c, with a harmonic mean of 75.1.", "A check of the slopes at some points suggests that the interpolation makes the plasma frequency about 4% too low."]}, "run_times": {"this_property": ["r²SCAN+rVV10 single point with band energies, 22 runs (11 atoms, 135 k-points): from 27 s (bands at 38 k-points) to 4.4 min (bands at 1,781 k-points) on 16 vCPUs, summing to 53 min.", "BoltzTraP2, band interpolation and Boltzmann transport, 5 runs (11 atoms, 4 bands): from 3 s (38 irreducible k-points) to 13 s (1,718 irreducible k-points) on 4 vCPUs (Intel Xeon), summing to 26 s.", "BoltzTraP2, band interpolation and Boltzmann transport, 2 runs (11 atoms, 4 bands): 67 s (4,858 irreducible k-points) and 11 min (14,248 irreducible k-points) on 32 vCPUs (AMD EPYC).", "Together these used 20 vCPU-hours."]}}